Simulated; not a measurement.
{"title": "Diffusion of V through ordered Ta₄N₃, as an interstitial", "series": ["Guests in ordered Ta₄N₃, between the sites", "V in conducting nitrides, between the sites"], "method": "Plane-wave PAW DFT in our DFT code, in a neutral periodic cell of the ideal crystal, of fixed size, at 0 K, with no zero-point energy or spin–orbit coupling. The learned potential PET-MAD-S 1.6 proposed starting structures, and gives none of the values. r²SCAN relaxed them with quicker settings: a 2×2×2 k-mesh, a smearing of 0.2 eV, coarser grids, larger cores for a host's late metals, and plane waves that fade out around 390 eV. r²SCAN's energies are single points at those structures, on a 6×6×6 mesh (interpolated from a coarser one) with that cutoff at 510 eV and a search for lower electronic and magnetic states, and are extrapolated from a smearing of 0.1 eV to none. PBEsol, RPBE and optB86b-vdW gave single points on the coarse mesh, with spin only where r²SCAN has moments and with those structures stretched to each one's own lattice, and take r²SCAN's correction for the mesh. Tantalum has 13 valence electrons.", "search": "Since a low form had been set aside, a wider search let a displaced atom go about 6.1 Å from the guest, in place of 4.7. That one isn't kept. In the one that is, the potential found 45 forms and tried 154 paths between them. Over all the searches, r²SCAN made 57 relaxations, screened the saddles that could matter by single points, and made 21 climbing-image elastic bands, from bent starts. No saddle's vibrations were calculated. The search lets the guest push out a host atom that stays near, but adds no other defect to the ideal crystal. This is diffusion through the perfect lattice, while in a real film grain boundaries are often much faster.", "definitions": "The migration barrier is the highest saddle of the lowest path found on which the guest can travel without end, over the defect's lowest form. The highest saddle over the guest's own element is the solution energy plus the barrier. The guest comes from body-centred cubic V. A relaxation volume is by how much the defect would swell the crystal at a fixed shape (which the bulk modulus also assumes), and directions are on the conventional cell's three axes.", "known_errors": "Interstitials' barriers in compounds haven't been checked against measurements. In tests, a final mesh 1.6 times as dense moved 9 barriers by 0.01 eV on average (0.4% of their size, and 0.03 eV at most), and 21 vacancies' formation energies by 0.03 eV on average (1.4% of their size, and 0.13 eV at most). Cells of twice the size moved 14 barriers by 0.09 eV on average (3.0% of their size, and 0.39 eV at most), and 12 vacancies' formation energies by 0.07 eV on average (2.3% of their size, and 0.29 eV at most). VASP in our DFT code's place moved 7 barriers by 0.01 eV on average (0.3% of their size, and 0.02 eV at most), and 4 vacancies' formation energies by 0.01 eV on average (0.3% of their size, and 0.02 eV at most). The search can miss a lower path or form. Of 53 routes that a test searched again, twice as hard and with other potentials, 4 ended with a saddle or a resting form over 0.1 eV lower, and 2 with one that much higher, by up to 23% of the barrier. ", "host": {"name": "ordered Ta₄N₃", "structure": "Nb₄N₃ type, which is rock salt with ordered vacancies on a quarter of the nitrogen sites", "space_group": "I4/mmm (139)", "r²SCAN lattice constants, Å": [4.381, 4.381, 8.578], "r²SCAN bulk modulus, GPa": 324, "supercell": "112 sites, at least 12.26 Å from their images", "formation energy, eV per atom": {"r²SCAN": -1.06, "PBEsol": -1.1, "RPBE": -0.75, "optB86b-vdW": -1.09}, "r²SCAN mean Bader charges, e": {"Ta": 1.41, "N": -1.89}}, "values": {"migration barrier, eV": {"r²SCAN": 2.59, "PBEsol": 2.83, "RPBE": 2.43, "optB86b-vdW": 2.66}, "solution energy, eV": {"r²SCAN": 6.24, "PBEsol": 6.04, "RPBE": 5.99, "optB86b-vdW": 5.94}, "highest saddle over the guest's own element, eV": {"r²SCAN": 8.83, "PBEsol": 8.87, "RPBE": 8.42, "optB86b-vdW": 8.6}, "directions": "That barrier is for travel in all three dimensions.", "agreement": "r²SCAN, PBEsol, RPBE and optB86b-vdW put the migration barrier from 2.43 to 2.83 eV, a spread of 15% of r²SCAN's value."}, "rates": {"about": "Each is log₁₀ of a rate in s⁻¹, as ν exp(−E/kT) with that functional's energy. ν is 5.8 THz, the frequency in a sine-shaped well of the limiting hop's r²SCAN height, length and mass. That leaves out the entropy and the number of equivalent hops, which can add two or more decades, and an error of 0.1 eV is 0.75 decades at 400 °C.", "one interstitial's passages over the highest saddle": {"100 °C": {"r²SCAN": -22.2, "PBEsol": -25.4, "RPBE": -20.1, "optB86b-vdW": -23.2}, "400 °C": {"r²SCAN": -6.6, "PBEsol": -8.4, "RPBE": -5.4, "optB86b-vdW": -7.2}, "800 °C": {"r²SCAN": 0.6, "PBEsol": -0.5, "RPBE": 1.4, "optB86b-vdW": 0.3}}}, "the lowest form, in r²SCAN": {"form": "The guest lies off the sites, 1.66 Å from the nearest.", "guest's nearest atoms' distances, Å": {"N": [2.18, 2.18, 2.24], "Ta": [2.27, 2.27, 2.28, 2.67, 2.78, 2.78]}, "guest's Bader charge, e": 0.45, "guest's Bader volume, Å³": 9.7, "guest's moment, μB": 0.0, "relaxation volume, Å³": 14.3, "atoms around the guest (x y z from it, Å)": "N 0.57 1.49 1.49; N -1.49 -0.57 1.49; N -1.54 1.54 -0.54; Ta 0.73 2.02 -0.73; Ta -2.02 -0.73 -0.73; Ta 0.85 -0.85 1.94; Ta 0.52 -0.52 -2.57; Ta 0.52 -2.68 -0.51; Ta 2.68 -0.52 -0.51; Ta -1.60 1.60 1.76; N -1.71 -0.60 -2.78; N 0.60 1.71 -2.78; N 2.81 1.68 -0.54; N -1.68 -2.81 -0.54; N 0.57 -2.88 1.62; N 2.88 -0.57 1.62"}, "the highest saddle, in r²SCAN": {"on a hop in which": "the guest moves 1.74 Å and an atom of Ta moves 1.1 Å", "guest's nearest atoms' distances, Å": {"N": [1.85, 1.92, 2.26], "Ta": [2.16, 2.32]}, "guest's Bader charge, e": 0.7, "guest's Bader volume, Å³": 9.1, "guest's moment, μB": 0.0, "relaxation volume, Å³": 21.1, "atoms around the guest (x y z from it, Å)": "N -1.35 0.33 1.23; N 1.03 0.36 -1.58; Ta 1.61 0.66 1.29; N -1.04 -1.61 -1.20; Ta -1.22 0.57 -1.89; Ta -1.30 -1.90 0.97; Ta 1.16 -1.88 -1.24; Ta -1.07 2.48 0.84; Ta 1.07 2.48 -1.08; N -1.11 2.67 -1.37; N 1.02 0.43 3.20; Ta -3.35 0.41 0.86"}, "path": {"about": "Energies here are r²SCAN's with the quicker settings, over form A, which is the lowest with the final ones. These hops can be repeated without end, and each round advances the guest by 3.1 Å along [1 1 0] on average.", "forms": {"A": {"energy, eV": 0.0, "form": "The guest lies off the sites, 1.66 Å from the nearest."}, "B": {"energy, eV": 0.53, "form": "The guest lies off the sites, 1.15 Å from the nearest. Empty or shared site: Ta (1.1 Å from the guest). An atom of Ta (2.2 Å from the guest) lies off the sites, 2.1 Å from an atom of N."}}, "hops": [{"from": "A", "to": "B", "in which": "the guest moves 1.74 Å and an atom of Ta moves 1.1 Å", "top, eV": 2.64}, {"from": "B", "to": "B", "in which": "the guest moves 1.29 Å and an atom of Ta moves 1.04 Å", "top, eV": 1.04}, {"from": "B", "to": "A", "in which": "the guest moves 1.74 Å and an atom of Ta moves 1.1 Å", "top, eV": 2.64}, {"from": "A", "to": "A", "in which": "the guest moves 1.14 Å", "top, eV": 1.02}]}, "notes_on_the_results": {"doubts": ["In r²SCAN this ideal crystal would gain by forming vacancies at any chemical potentials, so a real one probably differs from it, and nothing is given for an equilibrium."]}, "run_times": ["r²SCAN relaxation of the perfect supercell, in our DFT code (112 atoms): 73 s on 16 vCPUs (AMD EPYC).", "r²SCAN single points at the full cutoff, on the fine mesh with a search for lower electronic states, and on the coarse mesh, in our DFT code (112 atoms): 1,028 s on 16 vCPUs (AMD EPYC).", "single points in PBEsol, RPBE, optB86b-vdW, in our DFT code (112 atoms): 108 s on 8 vCPUs (AMD EPYC).", "relaxations of a reference crystal or molecule in each functional, in our DFT code, 8 runs (1 to 7 atoms): 5 to 128 s each on 8 vCPUs (AMD EPYC).", "a search for forms and paths with the learned potential PET-MAD-S 1.6, which only proposes structures, 2 runs (113 atoms): 2,612 to 2,689 s each on 8 vCPUs (AMD EPYC).", "a stretch of the search for the lowest path, which is many r²SCAN relaxations and elastic bands, in our DFT code, 2 runs (113 atoms): 333 to 530 s each on one H100.", "r²SCAN single points at the full cutoff, on the fine mesh with a search for lower electronic states, and on the coarse mesh, in our DFT code, 4 runs (113 atoms): 45 to 56 s each on one H100.", "single points in PBEsol, RPBE, optB86b-vdW, in our DFT code (113 atoms): 28 s on one H100."]}